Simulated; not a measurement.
{"material": "I-42d MgSiAs₂(110) on Pnma Nd₂S₃(100)", "family": "junctions of semiconductors and insulators", "design": {"substrate": "Nd2S3", "film": "MgSiAs2", "fit": 1}, "method": "One abrupt interface between two stoichiometric slabs in vacuum, at 0 K, with the film strained to the substrate. Indices are on the axes of each space group's standard setting. Each crystal was relaxed beforehand in r²SCAN+rVV10 in VASP. The learned potential PET-MAD ranked its faces and endings, and with D3 chose the arrangement, and but for magnetic metals and some other magnets set the film's thinning and inner displacements and each slab's far face, which DFT holds as they are. r²SCAN+rVV10 in our DFT code (PAW, 480 eV, dipole correction) relaxed up to 6 Å on each side of the interface, and the same atoms of each slab alone, for up to three pairs of endings. The values are those of the pair with the highest work of separation less the cost of its two cuts, which is the potential's less what the bare slabs gain in DFT. Band edges are those of the unstrained bulk crystals in HSE06, plus any spin–orbit shift from r²SCAN in VASP, lined up by the atoms' potentials in each slab's middle, and followed to the interface along any field there.", "check_against_measurements": {"summary": "The valence offsets were compared with published measurements on 103 pairs, whatever face was measured, and the conduction offsets on 40, many of them derived from measured gaps. They were 0.91 and 0.93 eV off (root mean square). Half of the valence offsets were within 0.38 eV, but 19 missed by over 1 eV, and the worst by 3.9 eV. Sorted afterwards, those with a face that is said to be made neutral by a partly filled plane, or with a warning of a field, did no better than predicting no change, and those with a gap of over 6 eV were about 1.2 eV off. The work and the dipole are unchecked. About a fifth of the library was added after this comparison: most of its magnets, ordered alloys and semimetals, every crystal of over 24 atoms, and those with Pr, Nd or a noble gas.", "properties": {"valence offset": {"bar": "missed, with a mean error in a change of 0.92 eV, against a bar of 0.35 and 1.76 for predicting no change", "least_change_taken_as_resolved": "0.95 eV"}, "conduction offset": {"bar": "missed, with a mean error in a change of 0.70 eV, against a bar of 0.35 and 1.42 for predicting no change", "least_change_taken_as_resolved": "0.95 eV"}}}, "known_limit": "Our DFT code often warns that a k-mesh, which is shifted off Γ, lacks the crystal's symmetry. For 107 bulk crystals with that warning, the HSE06 gaps were within 0.1 eV of VASP's. Its effect on the slabs is untested.", "warnings": ["The 4f electrons of Nd are held in the core, as for a trivalent atom, by pslibrary's PAW files with an added f projector that was set by agreement with VASP.", "In real Nd₂S₃, 4f levels can lie inside this gap, which may then be narrower, and neither code has them.", "Nothing tests how far the two crystals would react in time, or whether this interface could be grown. Other faces, endings or oxygen contents can give very different values."], "caution": "Some of these results are doubtful; see the notes after them.", "substrate": {"formula": "Nd2S3", "space_group": "Pnma", "lattice_lengths_A": [7.478, 4.044, 15.62], "face": "(100)", "cells_in_the_ending": 1, "outer_planes_before_relaxing": "S, NdS₂ at 1.0 Å, Nd₂ at 1.8 Å, NdS₂ at 2.6 Å (the cut goes through a plane of S₂, and leaves it partly filled, with S)", "on_the_relaxed_bare_face": "each element's outermost atom lies at a depth of 0.0 Å for S and 1.0 Å for Nd", "hse06_gap_eV": 1.43, "r2scan_rvv10_gap_without_spin_orbit_coupling_eV": 1.03, "spin_orbit_coupling_included": true, "bare_ionisation_energy_eV": 6.56, "bare_electron_affinity_eV": 5.13}, "film": {"formula": "MgSiAs2", "space_group": "I-42d", "lattice_lengths_A": [5.901, 5.901, 10.67], "face": "(110)", "cells_in_the_ending": 1, "outer_planes_before_relaxing": "MgSiAs, As at 0.3 Å, MgSiAs at 2.2 Å, As at 2.4 Å", "on_the_relaxed_bare_face": "each element's outermost atom lies at a depth of 0.0 Å for As, 0.8 Å for Mg and 0.9 Å for Si", "note": "The lattice lengths are the unstrained crystal's, and the bare levels the strained film's.", "hse06_gap_eV": 1.76, "r2scan_rvv10_gap_without_spin_orbit_coupling_eV": 1.47, "spin_orbit_coupling_included": true, "bare_ionisation_energy_eV": 5.41, "bare_electron_affinity_eV": 3.66}, "fit": "3 cells of MgSiAs₂(110) on 2 of Nd₂S₃(100), with [1-10] along [010], in 126.3 Å² and 252 atoms; the film is strained by −2.4% and −3.1% in the plane and +2.3% along its normal", "values": {"valence_offset_eV": 1.15, "conduction_offset_eV": 1.48, "work_of_separation_J_per_m2": 0.91, "shortest_distance_across_A": 2.16, "interface_dipole_eV": 0.01, "alignment": "staggered (type II), with the lower conduction edge in Nd₂S₃ and the higher valence edge in MgSiAs₂"}, "standard_errors": {"valence_offset_eV": 0.2, "conduction_offset_eV": 0.2, "interface_dipole_eV": 0.2}, "definitions": {"valence_offset_eV": "The film's valence edge less the substrate's.", "conduction_offset_eV": "The film's conduction edge less the substrate's.", "work_of_separation_J_per_m2": "The energy to part the interface into two relaxed slabs, with the film still strained.", "shortest_distance_across_A": "The shortest distance between an atom of the substrate and one of the film.", "interface_dipole_eV": "How far joining raises the film's levels against the substrate's, from where a common vacuum level puts them.", "standard_errors": "Rough allowances for tied endings, a field in a slab, charge in r²SCAN's bands or a semimetal's gap on the k-mesh. They aren't statistical, and leave out the method's own error."}, "search": ["the learned potential PET-MAD, with D3's dispersion, relaxed 32 placings, and has a work of separation of 0.96 J/m² for this one", "Nd₂S₃ ends, before relaxing and in one cell of its face, in S, NdS₂ at 1.0 Å, Nd₂ at 1.8 Å, NdS₂ at 2.6 Å (the cut goes through a plane of S₂, and leaves it partly filled, with S)", "MgSiAs₂ ends, before relaxing and in one cell of its face, in MgSiAs, As at 0.3 Å, MgSiAs at 2.2 Å, As at 2.4 Å", "the potential has no spin, and was given La in place of Nd"], "other_endings": [], "bonding": "shortest distance across 2.16 Å (Si–S, the film's atom first); contacts within 1.17 times their covalent radii and 0.7 Å of both atoms' shortest: Si–S 2.4 per nm² at 2.16–2.31 Å, Mg–S 2.4 per nm² at 2.38–2.56 Å, As–Nd 6.3 per nm² at 3.02–3.69 Å", "structure": {"cell_A": [[-8.087, 0.0, 0.0], [-4.044, -15.62, 0.0], [0.0, 0.0, 60.48]], "symbols": "S S Nd S Nd Nd S Nd S S S S Nd S Nd Nd S Nd S S S S Nd S Nd Nd S Nd S S S S Nd S Nd Nd S Nd S S S S Nd S Nd Nd S Nd S S S S Nd S Nd Nd S Nd S S S S Nd S Nd Nd S Nd S S S S Nd S Nd Nd S Nd S S S S Nd S Nd Nd S Nd S S S S Nd S Nd Nd S Nd S S S S Nd S Nd Nd S Nd S S S S Nd S Nd Nd S Nd S S As Mg Si As As Mg Si As As Mg Si As As Mg Si As As Mg Si As As Mg Si As As Mg Si As As Mg Si As As Mg Si As As Mg Si As As Mg Si As As Mg Si As As Mg Si As As Mg Si As As Mg Si As As Mg Si As As Mg Si As As Mg Si As As Mg Si As As Mg Si As As Mg Si As As Mg Si As As Mg Si As As Mg Si As As Mg Si As As Mg Si As As Mg Si As As Mg Si As As Mg Si As As Mg Si As As Mg Si As As Mg Si As As Mg Si As", "substrate_atoms": 120, "positions_from_the_learned_potential_A": [[-7.08, -5.69, 7.41], [-5.06, -1.08, 7.92], [-7.08, -3.1, 8.42], [-7.07, -12.39, 8.27], [-5.05, -6.94, 8.92], [-7.08, -14.95, 9.23], [-5.05, -4.31, 10.04], [-5.05, -11.22, 9.79], [-7.08, -8.94, 9.55], [-5.06, -13.99, 10.99], [-7.07, -1.69, 11.12], [-5.06, -6.84, 11.93], [-7.08, -4.63, 12.18], [-7.08, -11.2, 12.13], [-5.05, -0.69, 12.84], [-7.08, -8.5, 13.12], [-5.05, -3.42, 13.78], [-5.05, -12.43, 13.8], [-7.08, -14.57, 13.93], [-5.05, -9.52, 14.81], [-7.08, -6.1, 14.94], [-5.05, -1.05, 15.82], [-7.08, -3.19, 15.96], [-7.08, -12.2, 15.97], [-5.05, -7.12, 16.64], [-7.08, -14.93, 16.85], [-5.05, -4.39, 17.52], [-5.05, -11.0, 17.53], [-7.08, -8.86, 17.67], [-5.05, -13.91, 18.55], [-7.08, -1.71, 18.68], [-5.05, -6.76, 19.56], [-7.08, -4.62, 19.69], [-7.08, -11.23, 19.71], [-5.05, -0.69, 20.37], [-7.08, -8.5, 20.59], [-5.05, -3.42, 21.26], [-5.05, -12.43, 21.27], [-7.08, -14.57, 21.41], [-5.05, -9.52, 22.29], [-7.08, -6.1, 22.42], [-5.05, -1.05, 23.3], [-7.08, -3.19, 23.43], [-7.08, -12.2, 23.44], [-5.05, -7.12, 24.11], [-7.1, -14.94, 24.41], [-5.04, -4.36, 25.08], [-5.07, -11.01, 25.05], [-7.06, -8.85, 25.19], [-5.14, -14.03, 26.24], [-7.18, -1.73, 26.46], [-4.9, -6.67, 27.21], [-6.93, -4.55, 27.41], [-7.06, -11.28, 27.27], [-5.19, -0.8, 28.17], [-6.98, -8.46, 28.08], [-4.82, -3.48, 28.98], [-5.1, -12.41, 28.95], [-7.48, -14.46, 29.52], [-4.94, -9.47, 29.72], [-3.03, -5.69, 7.41], [-1.01, -1.08, 7.92], [-3.04, -3.1, 8.42], [-11.12, -12.39, 8.27], [-9.1, -6.94, 8.92], [-11.12, -14.95, 9.23], [-9.1, -4.31, 10.04], [-9.1, -11.22, 9.79], [-3.03, -8.94, 9.55], [-9.1, -13.99, 10.99], [-3.03, -1.69, 11.12], [-9.1, -6.84, 11.93], [-3.03, -4.63, 12.18], [-3.03, -11.2, 12.13], [-1.01, -0.69, 12.84], [-3.03, -8.5, 13.12], [-1.01, -3.42, 13.78], [-9.1, -12.43, 13.8], [-11.12, -14.57, 13.93], [-9.1, -9.52, 14.81], [-3.03, -6.1, 14.94], [-1.01, -1.05, 15.82], [-3.03, -3.19, 15.96], [-11.12, -12.2, 15.97], [-9.1, -7.12, 16.64], [-11.12, -14.93, 16.85], [-9.1, -4.39, 17.52], [-9.1, -11.0, 17.53], [-3.03, -8.86, 17.67], [-9.1, -13.91, 18.55], [-3.03, -1.71, 18.68], [-9.1, -6.76, 19.56], [-3.03, -4.62, 19.69], [-3.03, -11.23, 19.71], [-1.01, -0.69, 20.37], [-3.03, -8.5, 20.59], [-1.01, -3.42, 21.26], [-9.1, -12.43, 21.27], [-11.12, -14.57, 21.41], [-9.1, -9.52, 22.29], [-3.03, -6.1, 22.42], [-1.01, -1.05, 23.3], [-3.03, -3.19, 23.43], [-11.12, -12.2, 23.44], [-9.1, -7.12, 24.11], [-11.15, -14.94, 24.44], [-9.07, -4.36, 25.07], [-9.1, -11.02, 25.05], [-3.01, -8.86, 25.18], [-9.14, -13.99, 26.22], [-3.09, -1.67, 26.37], [-9.01, -6.67, 27.21], [-2.92, -4.49, 27.24], [-3.12, -11.24, 27.22], [-1.17, -0.78, 28.19], [-2.9, -8.48, 28.07], [-8.93, -3.65, 29.25], [-9.24, -12.33, 28.85], [-11.36, -14.56, 29.18], [-8.97, -9.55, 29.58], [-10.41, -11.63, 53.07], [-4.44, -10.39, 52.29], [-8.66, -10.63, 52.17], [-6.67, -11.75, 52.6], [-4.49, -14.1, 50.65], [-10.46, -12.62, 50.59], [-6.42, -12.78, 50.5], [-4.31, -8.86, 50.24], [-6.31, -11.51, 48.51], [-8.45, -10.09, 48.32], [-4.43, -10.16, 48.31], [-10.61, -11.49, 48.19], [-4.55, -8.88, 46.37], [-2.4, -7.49, 46.2], [-10.48, -12.75, 46.2], [-4.29, -14.08, 46.04], [-10.36, -11.48, 44.23], [-4.42, -10.09, 44.07], [-8.46, -10.14, 44.07], [-6.57, -11.48, 43.9], [-4.55, -14.08, 42.1], [-6.44, -7.49, 41.93], [-2.4, -7.54, 41.93], [-4.29, -8.88, 41.77], [-6.32, -11.48, 39.96], [-8.46, -10.09, 39.8], [-4.42, -10.14, 39.8], [-10.61, -11.48, 39.63], [-4.55, -8.88, 37.83], [-2.4, -7.49, 37.66], [-10.48, -12.75, 37.66], [-4.29, -14.08, 37.5], [-10.36, -11.41, 35.72], [-4.43, -9.98, 35.49], [-8.47, -10.05, 35.5], [-6.57, -11.4, 35.44], [-4.54, -14.13, 33.73], [-6.61, -7.06, 33.08], [-2.49, -7.4, 33.26], [-4.5, -8.61, 33.3], [-6.47, -11.61, 31.63], [-8.8, -10.41, 31.78], [-4.54, -10.27, 31.67], [-10.97, -11.83, 31.34], [-2.33, -1.22, 53.07], [-8.48, -15.6, 52.29], [-0.57, -0.21, 52.17], [-6.67, -1.33, 52.6], [-4.49, -3.68, 50.65], [-2.37, -2.21, 50.59], [-6.42, -2.36, 50.5], [-8.35, -14.06, 50.24], [-6.31, -1.1, 48.51], [-4.41, -15.3, 48.32], [-8.47, -15.37, 48.31], [-2.52, -1.08, 48.19], [-8.59, -14.08, 46.37], [-6.44, -12.69, 46.2], [-2.4, -2.33, 46.2], [-4.29, -3.67, 46.04], [-2.27, -1.07, 44.23], [-8.46, -15.29, 44.07], [-4.42, -15.35, 44.07], [-6.57, -1.07, 43.9], [-4.55, -3.67, 42.1], [-10.49, -12.69, 41.93], [-6.44, -12.75, 41.93], [-8.34, -14.08, 41.77], [-6.32, -1.07, 39.96], [-4.42, -15.29, 39.8], [-8.46, -15.35, 39.8], [-2.52, -1.07, 39.63], [-8.59, -14.08, 37.83], [-6.44, -12.69, 37.66], [-2.4, -2.33, 37.66], [-4.29, -3.67, 37.5], [-2.25, -1.16, 35.68], [-8.48, -15.44, 35.57], [-4.4, -15.46, 35.59], [-6.58, -1.21, 35.31], [-4.46, -3.77, 33.51], [-10.47, -12.84, 33.59], [-6.45, -12.82, 33.59], [-8.3, -14.16, 33.32], [-5.97, -1.07, 31.36], [-4.07, -15.3, 31.47], [-7.9, -15.53, 31.47], [-2.1, -1.31, 31.12], [-6.37, -6.42, 53.07], [-8.48, -5.18, 52.29], [-4.62, -5.42, 52.17], [-2.62, -6.54, 52.6], [-8.53, -8.89, 50.65], [-6.41, -7.41, 50.59], [-2.38, -7.57, 50.5], [-8.35, -3.65, 50.24], [-2.27, -6.31, 48.51], [-4.41, -4.88, 48.32], [-8.47, -4.96, 48.31], [-6.57, -6.29, 48.19], [-8.59, -3.67, 46.37], [-6.44, -2.28, 46.2], [-6.44, -7.54, 46.2], [-8.34, -8.88, 46.04], [-6.32, -6.27, 44.23], [-8.46, -4.88, 44.07], [-4.42, -4.94, 44.07], [-2.52, -6.27, 43.9], [-8.59, -8.88, 42.1], [-2.4, -2.28, 41.93], [-6.44, -2.33, 41.93], [-8.34, -3.67, 41.77], [-2.27, -6.27, 39.96], [-4.42, -4.88, 39.8], [-8.46, -4.94, 39.8], [-6.57, -6.27, 39.63], [-8.59, -3.67, 37.83], [-6.44, -2.28, 37.66], [-6.44, -7.54, 37.66], [-8.34, -8.88, 37.5], [-6.31, -6.29, 35.68], [-8.43, -4.84, 35.48], [-4.41, -4.95, 35.53], [-2.5, -6.24, 35.32], [-8.62, -8.68, 33.59], [-2.21, -2.47, 33.38], [-6.32, -2.42, 33.26], [-8.16, -3.88, 33.04], [-2.44, -6.31, 31.13], [-4.66, -4.85, 31.05], [-8.54, -5.03, 30.98], [-6.72, -6.35, 30.53]], "relaxed_positions_A": [[-7.08, -5.69, 7.41], [-5.06, -1.08, 7.92], [-7.08, -3.1, 8.42], [-7.07, -12.39, 8.27], [-5.05, -6.94, 8.92], [-7.08, -14.95, 9.23], [-5.05, -4.31, 10.04], [-5.05, -11.22, 9.79], [-7.08, -8.94, 9.55], [-5.06, -13.99, 10.99], [-7.07, -1.69, 11.12], [-5.06, -6.84, 11.93], [-7.08, -4.63, 12.18], [-7.08, -11.2, 12.13], [-5.05, -0.69, 12.84], [-7.08, -8.5, 13.12], [-5.05, -3.42, 13.78], [-5.05, -12.43, 13.8], [-7.08, -14.57, 13.93], [-5.05, -9.52, 14.81], [-7.08, -6.1, 14.94], [-5.05, -1.05, 15.82], [-7.08, -3.19, 15.96], [-7.08, -12.2, 15.97], [-5.05, -7.12, 16.64], [-7.08, -14.93, 16.85], [-5.05, -4.39, 17.52], [-5.05, -11.0, 17.53], [-7.08, -8.86, 17.67], [-5.05, -13.91, 18.55], [-7.08, -1.71, 18.68], [-5.05, -6.76, 19.56], [-7.08, -4.62, 19.69], [-7.08, -11.23, 19.71], [-5.05, -0.69, 20.37], [-7.08, -8.5, 20.59], [-5.05, -3.42, 21.26], [-5.05, -12.43, 21.27], [-7.08, -14.57, 21.41], [-5.05, -9.52, 22.29], [-7.08, -6.1, 22.42], [-5.05, -1.05, 23.3], [-7.08, -3.19, 23.43], [-7.08, -12.2, 23.44], [-5.05, -7.12, 24.11], [-7.1, -14.94, 24.37], [-5.05, -4.37, 25.0], [-5.07, -11.01, 25.01], [-7.06, -8.84, 25.12], [-5.13, -14.0, 26.11], [-7.17, -1.74, 26.33], [-4.88, -6.68, 27.1], [-6.91, -4.56, 27.33], [-7.06, -11.28, 27.14], [-5.19, -0.81, 28.04], [-6.99, -8.45, 27.98], [-4.81, -3.47, 28.81], [-5.08, -12.43, 28.8], [-7.47, -14.46, 29.26], [-4.92, -9.49, 29.5], [-3.03, -5.69, 7.41], [-1.01, -1.08, 7.92], [-3.04, -3.1, 8.42], [-11.12, -12.39, 8.27], [-9.1, -6.94, 8.92], [-11.12, -14.95, 9.23], [-9.1, -4.31, 10.04], [-9.1, -11.22, 9.79], [-3.03, -8.94, 9.55], [-9.1, -13.99, 10.99], [-3.03, -1.69, 11.12], [-9.1, -6.84, 11.93], [-3.03, -4.63, 12.18], [-3.03, -11.2, 12.13], [-1.01, -0.69, 12.84], [-3.03, -8.5, 13.12], [-1.01, -3.42, 13.78], [-9.1, -12.43, 13.8], [-11.12, -14.57, 13.93], [-9.1, -9.52, 14.81], [-3.03, -6.1, 14.94], [-1.01, -1.05, 15.82], [-3.03, -3.19, 15.96], [-11.12, -12.2, 15.97], [-9.1, -7.12, 16.64], [-11.12, -14.93, 16.85], [-9.1, -4.39, 17.52], [-9.1, -11.0, 17.53], [-3.03, -8.86, 17.67], [-9.1, -13.91, 18.55], [-3.03, -1.71, 18.68], [-9.1, -6.76, 19.56], [-3.03, -4.62, 19.69], [-3.03, -11.23, 19.71], [-1.01, -0.69, 20.37], [-3.03, -8.5, 20.59], [-1.01, -3.42, 21.26], [-9.1, -12.43, 21.27], [-11.12, -14.57, 21.41], [-9.1, -9.52, 22.29], [-3.03, -6.1, 22.42], [-1.01, -1.05, 23.3], [-3.03, -3.19, 23.43], [-11.12, -12.2, 23.44], [-9.1, -7.12, 24.11], [-11.15, -14.94, 24.4], [-9.08, -4.37, 24.99], [-9.09, -11.01, 25.0], [-3.01, -8.86, 25.09], [-9.13, -13.97, 26.09], [-3.08, -1.67, 26.26], [-9.01, -6.67, 27.1], [-2.92, -4.51, 27.14], [-3.12, -11.24, 27.09], [-1.17, -0.78, 28.07], [-2.89, -8.49, 27.93], [-8.96, -3.63, 29.01], [-9.26, -12.36, 28.68], [-11.34, -14.56, 28.96], [-9.0, -9.6, 29.38], [-10.41, -11.64, 52.9], [-4.43, -10.4, 52.12], [-8.65, -10.64, 52.0], [-6.66, -11.76, 52.43], [-4.48, -14.11, 50.48], [-10.45, -12.63, 50.42], [-6.42, -12.79, 50.33], [-4.3, -8.87, 50.07], [-6.31, -11.52, 48.34], [-8.44, -10.1, 48.15], [-4.42, -10.17, 48.14], [-10.6, -11.5, 48.02], [-4.54, -8.89, 46.2], [-2.39, -7.5, 46.03], [-10.48, -12.76, 46.03], [-4.29, -14.09, 45.87], [-10.35, -11.49, 44.06], [-4.41, -10.1, 43.9], [-8.46, -10.15, 43.9], [-6.56, -11.49, 43.73], [-4.54, -14.09, 41.93], [-6.43, -7.5, 41.76], [-2.39, -7.55, 41.76], [-4.29, -8.88, 41.6], [-6.31, -11.49, 39.79], [-8.46, -10.1, 39.63], [-4.41, -10.15, 39.63], [-10.6, -11.49, 39.46], [-4.54, -8.89, 37.66], [-2.39, -7.5, 37.49], [-10.48, -12.76, 37.49], [-4.29, -14.09, 37.33], [-10.36, -11.42, 35.54], [-4.42, -9.98, 35.32], [-8.47, -10.06, 35.34], [-6.56, -11.41, 35.25], [-4.53, -14.16, 33.54], [-6.61, -7.04, 32.88], [-2.49, -7.42, 33.06], [-4.5, -8.63, 33.1], [-6.46, -11.65, 31.41], [-8.8, -10.43, 31.6], [-4.54, -10.3, 31.47], [-10.98, -11.89, 31.12], [-2.32, -1.22, 52.9], [-8.47, -15.61, 52.12], [-0.56, -0.22, 52.0], [-6.66, -1.34, 52.43], [-4.48, -3.69, 50.48], [-2.36, -2.22, 50.42], [-6.42, -2.37, 50.33], [-8.35, -14.07, 50.07], [-6.31, -1.11, 48.34], [-4.4, -15.31, 48.15], [-8.47, -15.38, 48.14], [-2.52, -1.09, 48.02], [-8.58, -14.09, 46.2], [-6.43, -12.7, 46.03], [-2.39, -2.34, 46.03], [-4.29, -3.68, 45.87], [-2.26, -1.08, 44.06], [-8.46, -15.3, 43.9], [-4.41, -15.36, 43.9], [-6.56, -1.08, 43.73], [-4.54, -3.68, 41.93], [-10.48, -12.7, 41.76], [-6.43, -12.76, 41.76], [-8.33, -14.09, 41.6], [-6.31, -1.08, 39.79], [-4.41, -15.3, 39.63], [-8.46, -15.36, 39.63], [-2.52, -1.08, 39.46], [-8.58, -14.09, 37.66], [-6.43, -12.7, 37.49], [-2.39, -2.34, 37.49], [-4.29, -3.68, 37.33], [-2.25, -1.17, 35.5], [-8.48, -15.45, 35.41], [-4.39, -15.47, 35.42], [-6.58, -1.24, 35.11], [-4.44, -3.79, 33.32], [-10.47, -12.86, 33.43], [-6.44, -12.84, 33.4], [-8.29, -14.19, 33.12], [-5.95, -1.1, 31.13], [-4.02, -15.27, 31.29], [-7.89, -15.53, 31.26], [-2.07, -1.29, 30.93], [-6.36, -6.43, 52.9], [-8.47, -5.19, 52.12], [-4.61, -5.43, 52.0], [-2.62, -6.55, 52.43], [-8.53, -8.9, 50.48], [-6.41, -7.42, 50.42], [-2.37, -7.58, 50.33], [-8.35, -3.66, 50.07], [-2.26, -6.32, 48.34], [-4.4, -4.89, 48.15], [-8.47, -4.97, 48.14], [-6.56, -6.3, 48.02], [-8.58, -3.68, 46.2], [-6.43, -2.29, 46.03], [-6.43, -7.55, 46.03], [-8.33, -8.88, 45.87], [-6.31, -6.28, 44.06], [-8.46, -4.89, 43.9], [-4.41, -4.95, 43.9], [-2.52, -6.28, 43.73], [-8.58, -8.89, 41.93], [-2.39, -2.29, 41.76], [-6.43, -2.34, 41.76], [-8.33, -3.68, 41.6], [-2.26, -6.28, 39.79], [-4.41, -4.89, 39.63], [-8.46, -4.95, 39.63], [-6.56, -6.28, 39.46], [-8.58, -3.68, 37.66], [-6.43, -2.29, 37.49], [-6.43, -7.55, 37.49], [-8.33, -8.88, 37.33], [-6.3, -6.3, 35.49], [-8.42, -4.84, 35.32], [-4.41, -4.96, 35.36], [-2.49, -6.25, 35.12], [-8.61, -8.69, 33.39], [-2.2, -2.46, 33.21], [-6.3, -2.43, 33.06], [-8.16, -3.89, 32.83], [-2.45, -6.35, 30.9], [-4.65, -4.85, 30.88], [-8.57, -5.03, 30.78], [-6.74, -6.33, 30.27]], "largest_force_eV_per_A": 0.026}, "notes_on_the_results": {"warnings": ["Nd₂S₃'s bare levels, and so the dipole, are those of its partly filled plane, and may be far from a real surface's. So may the line-up, where the crystals hardly bond.", "In r²SCAN's narrower gaps the two crystals' bands overlap, so charge that passes between them may make the offsets too small."]}, "run_times": ["structure search with the learned potential PET-MAD and D3 (252 atoms): 460 s on 16 vCPUs (AMD EPYC).", "r²SCAN+rVV10 potentials and edges of a bulk crystal in our DFT code, 2 runs (8 to 20 atoms): 6 to 14 s each on 16 vCPUs (AMD EPYC, Intel Xeon).", "HSE06 band edges of a bulk crystal in our DFT code (20 atoms): 16 s on 60 vCPUs (AMD EPYC).", "HSE06 band edges of a bulk crystal in our DFT code (8 atoms): 16 s on 16 vCPUs (AMD EPYC).", "r²SCAN+rVV10 relaxation of a slab in our DFT code, 3 runs (120 to 252 atoms): 204 to 1,483 s each on 16 vCPUs (AMD EPYC, Intel Xeon).", "r²SCAN+rVV10 single point of a slab in our DFT code (252 atoms): 357 s on 60 vCPUs (Intel Xeon).", "r²SCAN+rVV10 single point of a slab in our DFT code, 2 runs (120 to 132 atoms): 67 to 158 s each on 16 vCPUs (AMD EPYC)."]}